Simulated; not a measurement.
{"formula": "BaSbTe2F", "space_group": "P4/nmm", "property": "band gap", "method": {"name": "HSE06, without phonons or spin–orbit coupling, but for the values that name the coupling", "program": "dft"}, "notes": ["HSE06's band edges were sought on its k-mesh, at points where the ground state's bands lie at or near their edges, and where its own levels pointed to a narrower gap. So a place that symmetry doesn't fix is usually taken from those bands, and is only rough.", "The change that spin–orbit coupling makes to the gap is from HSE06 made self-consistent with it.", "The gap with the coupling is the one to compare with measurement.", "In our tests on 16 gaps under 4 eV, HSE06 with the coupling was 0.2 eV narrower than measured on average, and it can be 1 eV narrower in an ionic crystal.", "Coordinates of k are in the reciprocal axes of the conventional cell.", "The remaining notes are on the crystal's structure and ground state.", "The ground state's two gaps alone don't show whether spin–orbit coupling has inverted the bands."], "caution": "Some of these results are doubtful; see the notes after them.", "structure": {"origin_choice": 2, "cell": {"a": 4.387, "c": 15.736}, "sites": [["Ba", "2c", 0.25, 0.25, 0.0946], ["Sb", "2c", 0.25, 0.25, 0.6269], ["Te", "2c", 0.25, 0.25, 0.3991], ["Te", "2c", 0.25, 0.25, 0.8018], ["F", "2a", 0.75, 0.25, 0]], "relaxed_in": "r²SCAN+rVV10", "starting_structure": "a guess, made by putting other elements into a structure that a learned potential had relaxed, and scaling its cell"}, "values": {"band_gap_eV": 0.27, "gap_type": "direct", "valence_top_at": "near k = (0.47, 0, 0.01)", "conduction_bottom_at": "near k = (0.47, 0, 0.01)", "least_direct_gap_eV": 0.27, "band_gap_with_spin_orbit_eV": 0.11, "least_direct_gap_with_spin_orbit_eV": 0.11}, "ground_state": {"method": "r²SCAN+rVV10", "program": "dft", "energy_above_hull_meV_per_atom": 39, "band_gap_eV": 0.21, "band_gap_with_spin_orbit_eV": 0.07, "magnetic_order": "none"}, "notes_on_the_results": {"notes": ["The conduction bands are as low at a point near k = (0.47, 0, 0.46), to within 0.01 eV.", "In so narrow a gap the coupling may have inverted the bands, which this calculation doesn't check."], "on_the_method": {"known_error": "In our tests on 27 semiconductors to which it gave under 1 eV, HSE06 missed the measured gap by 0.2 eV on average."}}, "run_times": {"this_property": ["HSE06 single point with band energies, 15 runs (10 atoms): from 21 s (18 k-points, bands at 8 k-points) to 41 s (50 k-points, bands at 10 k-points) on 16 vCPUs (AMD EPYC), summing to 7.8 min.", "HSE06+SOC single point with band energies, 4 runs (10 atoms, 36 k-points): from 2.1 min (bands at 4 k-points) to 2.4 min (bands at 6 k-points) on 32 vCPUs (AMD EPYC), summing to 9.1 min.", "Together these used 6.9 vCPU-hours."]}}